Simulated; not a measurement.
{"formula": "ZnSb2H4F16", "space_group": "P-1", "property": "Bader charges", "method": {"name": "r²SCAN+rVV10, with Bader's analysis of the density", "program": "our DFT code", "known_error": "In our tests on over 100 crystals, our DFT code's and VASP's mean charges of an element differed by 0.01 e in the median, and by about 0.3 e at most, in perchlorates, where our DFT code's match a calculation with all the electrons."}, "notes": ["Sites are numbered by element in the order of the structure's list, and are given only where an element's atoms differ by 0.05 e or more.", "A Bader charge is not an oxidation state: in a salt it's usually smaller, and in an alloy it also counts how the atoms share the space.", "Our own script averages the atoms' charges, and gives any maximum of the density on a bond between two like atoms of a non-metal or metalloid to those atoms.", "The values leave out spin–orbit coupling.", "The remaining notes are on the crystal's structure and ground state.", "The gap of a halide in r²SCAN+rVV10 is typically 25 to 35% too narrow, by our tests."], "values": {"mean_charges_e": {"Zn": 1.57, "Sb": 3.4, "H": 0.77, "F": -0.72}, "charges_of_unlike_sites_e": {"F1": -0.75, "F2": -0.75, "F3": -0.72, "F4": -0.72, "F5": -0.73, "F6": -0.68, "F7": -0.7, "F8": -0.68}, "mean_basin_volumes_Å3": {"Zn": 8.5, "Sb": 8.2, "H": 0.9, "F": 14.6}}, "structure": {"cell": {"a": 4.983, "b": 5.897, "c": 8.991, "alpha": 96.24, "beta": 94.58, "gamma": 91.13}, "sites": [["Zn", "1a", 0, 0, 0], ["Sb", "2i", 0.4517, 0.6902, 0.7432], ["H", "2i", 0.028, 0.7643, 0.4632], ["H", "2i", 0.0819, 0.792, 0.2396], ["F", "2i", 0.0591, 0.1832, 0.6249], ["F", "2i", 0.1553, 0.7889, 0.1412], ["F", "2i", 0.1225, 0.6727, 0.6178], ["F", "2i", 0.2253, 0.2611, 0.1204], ["F", "2i", 0.3054, 0.9461, 0.8645], ["F", "2i", 0.3019, 0.5039, 0.8713], ["F", "2i", 0.3976, 0.5592, 0.3628], ["F", "2i", 0.405, 0.1016, 0.3727]], "relaxed_in": "r²SCAN+rVV10", "starting_structure": "a guess, made by putting other elements into another crystal's structure, and relaxing or resizing it with learned potentials"}, "ground_state": {"method": "r²SCAN+rVV10", "program": "our DFT code", "energy_above_hull_meV_per_atom": 0, "magnetic_order": "none"}, "run_times": {"this_property": ["Our DFT code, r²SCAN+rVV10 single point with Bader charges (23 atoms, 168 k-points): 15 s on 16 vCPUs (AMD EPYC)."]}}